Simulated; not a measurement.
{"formula": "FrGaP", "space_group": "Immm", "property": "Bader charges", "method": {"name": "r²SCAN+rVV10, with Bader's analysis of the density", "program": "our DFT code", "known_error": "In our tests on over 100 crystals, our DFT code's and VASP's mean charges of an element differed by 0.01 e in the median, and by about 0.3 e at most, in perchlorates, where our DFT code's match a calculation with all the electrons."}, "notes": ["A Bader charge is not an oxidation state: in a salt it's usually smaller, and in an alloy it also counts how the atoms share the space.", "Our own script averages the atoms' charges, and gives any maximum of the density on a bond between two like atoms of a non-metal or metalloid to those atoms.", "Electrons between the atoms, as in an electride, count as an atom's unless the density has a maximum there.", "The values leave out spin–orbit coupling.", "The remaining notes are on the crystal's structure and ground state.", "Nearly all the compounds of Fr from which the hull is built are copies of like elements' compounds, so a missing competing phase is likelier than usual."], "structure": {"cell": {"a": 3.856, "b": 9.651, "c": 10.775}, "sites": [["Fr", "4i", 0, 0, 0.1963], ["Ga", "4g", 0, 0.3716, 0], ["P", "4h", 0, 0.2586, 0.5]], "relaxed_in": "r²SCAN+rVV10", "starting_structure": "a guess, made by putting other elements into another crystal's structure, with its cell estimated from like compounds, by learned potentials and a fit to DFT's volumes"}, "values": {"mean_charges_e": {"Fr": 0.74, "Ga": 0.39, "P": -1.13}, "mean_basin_volumes_Å3": {"Fr": 41.5, "Ga": 22.5, "P": 36.2}}, "ground_state": {"method": "r²SCAN+rVV10", "program": "our DFT code", "energy_above_hull_meV_per_atom": 36, "magnetic_order": "none"}, "run_times": {"this_property": ["Our DFT code, r²SCAN+rVV10 single point with Bader charges (6 atoms, 640 k-points): 18 s on 16 vCPUs (Intel Xeon)."]}}